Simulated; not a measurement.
{"material": "Fm-3m TbAs(100) on P2₁/m ZrS₃(001)", "family": "metals on semiconductors and insulators", "design": {"substrate": "ZrS3", "film": "TbAs", "fit": 1}, "method": "One abrupt interface between two stoichiometric slabs in vacuum, at 0 K, with the film strained to the substrate. Each crystal was relaxed beforehand in r²SCAN+rVV10 in VASP. The learned potential PET-MAD ranked its faces and endings, and with D3 chose the arrangement, and but for a ferromagnet set the film's thinning and inner displacements and each slab's far face, which DFT holds as they are. r²SCAN+rVV10 in our DFT code (PAW, 480 eV, dipole correction) relaxed up to 6 Å on each side of the interface, and the same atoms of each slab alone, for up to three pairs of endings. The values are those of the pair with the highest work of separation less what its two cuts cost in the potential. Band edges are those of the unstrained bulk crystals in HSE06, plus any spin–orbit shift from r²SCAN in VASP, lined up by the atoms' potentials in each slab's middle, and followed to the interface along any field there.", "check_against_measurements": {"summary": "The barriers were compared with published measurements on 249 pairs, whatever face was measured and with a pair's two barriers related by its measured gap, and were 0.45 eV off for electrons and 0.53 for holes (root mean square), with the largest misses on wide gaps. Their differences between two substrates under one metal beat predicting none, though for electrons only narrowly without the gaps of over 5 eV, but those between two metals on one substrate didn't: they were 0.44 eV off against 0.38, though 70% of those measured at 0.2 eV or more had the right sign. The works were compared with those of 62 pairs, mostly from liquid drops on ceramics or glass and then raised by 28% (the median by which the solid metals' calculated surface energies exceed their liquids' measured surface tensions), and were 0.76 J/m² too high on average, most of all on nitrides, SiC and diamond, and their differences were worse than predicting none (1.04 against 0.54 J/m²). The dipole is unchecked. Where two metals' barriers were calculated to differ by 0.65 eV or more, the measured difference was typically a third of that, so a ranking of metals is the calculation's, and may not hold in real contacts. The 25 electron barriers that were calculated at 0.6 eV or less, with 1.5 eV or more for holes, were 0.5 eV too low on average. About a fifth of the library was added after this comparison: most of its magnets, ordered alloys and semimetals, every crystal of over 24 atoms, and those with Pr, Nd or a noble gas. Eleven electron barriers with those metals, seven of them Cr's, were then 0.77 eV off, or 0.43 without Cr on BN, which was 2.2 eV too low. Three more were stopped unfinished.", "properties": {"electron barrier": {"bar": "missed, with an error in a change of substrate of 0.63 eV, against a bar of 0.40 and 1.31 for predicting no change", "least_change_taken_as_resolved": "0.65 eV"}, "hole barrier": {"bar": "missed, with an error in a change of substrate of 0.80 eV, against a bar of 0.40 and 1.71 for predicting no change", "least_change_taken_as_resolved": "0.8 eV"}}, "failed": {"a barrier's change between two metals on one substrate": "an error of 0.44 eV, against a bar of 0.40 and 0.38 for predicting no change", "work of separation": "an error in a change of 1.04 J/m², against a bar of 0.45 and 0.54 for predicting no change"}}, "known_limit": "Against measurements of liquid metals on crystals with a gap, this method's works of separation did worse than predicting no change. They are those of ideal, clean faces, and can be many times the measured ones, above all on diamond, SiC and nitrides. Where our DFT code holds a lanthanide's 4f shell in the core, it uses pslibrary's PAW files with an added f projector. That projector was set by agreement with VASP, so a repeat in VASP isn't wholly independent.", "warnings": ["The 4f electrons of Tb are held in the core, as for a trivalent atom.", "Nothing tests whether the two crystals would react, or whether this interface could be grown. Other faces, endings or oxygen contents can give very different values."], "caution": "Some of these results are doubtful; see the notes after them.", "substrate": {"formula": "ZrS3", "space_group": "P2_1/m", "lattice_lengths_A": [5.143, 3.637, 9.022], "face": "(001)", "cells_in_the_ending": 1, "outer_planes_before_relaxing": "S₂, Zr at 1.6 Å, S at 2.5 Å", "hse06_gap_eV": 1.97, "spin_orbit_coupling_included": true, "bare_ionisation_energy_eV": 6.6, "bare_electron_affinity_eV": 4.64}, "film": {"formula": "TbAs", "space_group": "Fm-3m", "lattice_lengths_A": [5.824, 5.824, 5.824], "face": "(100)", "cells_in_the_ending": 1, "outer_planes_before_relaxing": "TbAs, TbAs at 2.9 Å", "bare_work_function_eV": 3.97}, "fit": "9 cells of TbAs(100) on 8 of ZrS₃(001), with [02-1] along [1-10], in 149.6 Å² and 264 atoms; the film is strained by +2.0% and −3.9% in the plane and +0.5% along its normal", "values": {"electron_barrier_eV": 0.1, "hole_barrier_eV": 1.87, "work_of_separation_J_per_m2": 0.46, "shortest_distance_across_A": 3.08, "interface_dipole_eV": -0.77}, "standard_errors": {"electron_barrier_eV": 0.2, "hole_barrier_eV": 0.2}, "definitions": {"electron_barrier_eV": "The substrate's conduction edge less the Fermi level.", "hole_barrier_eV": "The Fermi level less the substrate's valence edge.", "work_of_separation_J_per_m2": "The energy to part the interface into two relaxed slabs, with the film still strained.", "shortest_distance_across_A": "The shortest distance between an atom of the substrate and one of the film.", "interface_dipole_eV": "How far joining raises the film's levels against the substrate's, from where a common vacuum level puts them.", "standard_errors": "Rough allowances for tied endings, a field in a slab or charge in r²SCAN's bands. They aren't statistical, and leave out the method's own error."}, "search": ["the learned potential PET-MAD, with D3's dispersion, relaxed 32 placings, and has a work of separation of 0.58 J/m² for this one", "ZrS₃ ends, before relaxing and in one cell of its face, in S₂, Zr at 1.6 Å, S at 2.5 Å", "TbAs ends, before relaxing and in one cell of its face, in TbAs, TbAs at 2.9 Å", "the potential has no spin, and was given Y in place of Tb"], "other_endings": [], "bonding": "shortest distance across 3.08 Å (Tb–S, the film's atom first); contacts within 1.17 times their covalent radii and 0.7 Å of both atoms' shortest: Tb–S 4.0 per nm² at 3.08–3.23 Å", "structure": {"cell_A": [[7.273, 10.286, 0.0], [-7.273, 10.286, 0.0], [0.0, 0.0, 50.4]], "symbols": "S S Zr S S Zr S S S S Zr S S Zr S S S S Zr S S Zr S S S S Zr S S Zr S S S S Zr S S Zr S S S S Zr S S Zr S S S S Zr S S Zr S S S S Zr S S Zr S S S S Zr S S Zr S S S S Zr S S Zr S S S S Zr S S Zr S S S S Zr S S Zr S S S S Zr S S Zr S S S S Zr S S Zr S S S S Zr S S Zr S S S S Zr S S Zr S S S S Zr S S Zr S S S S Zr S S Zr S S S S Zr S S Zr S S S S Zr S S Zr S S S S Zr S S Zr S S S S Zr S S Zr S S S S Zr S S Zr S S S S Zr S S Zr S S Tb As Tb As Tb As Tb As Tb As Tb As Tb As Tb As Tb As Tb As Tb As Tb As Tb As Tb As Tb As Tb As Tb As Tb As Tb As Tb As Tb As Tb As Tb As Tb As Tb As Tb As Tb As Tb As Tb As Tb As Tb As Tb As Tb As Tb As Tb As Tb As", "substrate_atoms": 192, "positions_from_the_learned_potential_A": [[-2.73, 10.2, 7.29], [-2.73, 7.12, 7.29], [-0.91, 6.09, 8.86], [-0.91, 8.66, 9.78], [-2.73, 6.08, 10.73], [-2.73, 8.66, 11.64], [-0.91, 7.62, 13.2], [-0.91, 9.68, 13.22], [-2.73, 6.23, 16.24], [-2.73, 8.29, 16.26], [-0.91, 7.25, 17.82], [-0.91, 9.82, 18.72], [-2.73, 7.25, 19.69], [-2.73, 9.82, 20.59], [-0.91, 8.78, 22.15], [-0.91, 5.7, 22.16], [-2.73, 7.39, 25.18], [-2.73, 9.46, 25.2], [-0.91, 8.42, 26.76], [-0.91, 5.83, 27.67], [-2.73, 8.42, 28.64], [-2.71, 5.87, 29.52], [-0.95, 10.02, 31.25], [-0.88, 6.95, 31.04], [-2.73, 15.34, 7.29], [-2.73, 12.26, 7.29], [-0.91, 11.23, 8.86], [-0.91, 13.8, 9.78], [-2.73, 11.23, 10.73], [-2.73, 13.8, 11.64], [-0.91, 12.76, 13.2], [-0.91, 14.82, 13.22], [-2.73, 11.37, 16.24], [-2.73, 13.43, 16.26], [-0.91, 12.39, 17.82], [-0.91, 14.97, 18.72], [-2.73, 12.39, 19.69], [-2.73, 14.97, 20.59], [-0.91, 13.93, 22.15], [-0.91, 10.85, 22.16], [-2.73, 12.54, 25.18], [-2.73, 14.6, 25.2], [-0.91, 13.56, 26.76], [-0.9, 10.97, 27.67], [-2.72, 13.55, 28.64], [-2.73, 10.99, 29.5], [-0.87, 15.17, 31.3], [-0.91, 12.08, 30.97], [0.91, 5.06, 7.29], [0.9, 1.98, 7.29], [-4.55, 11.23, 8.86], [-4.55, 13.8, 9.78], [-6.37, 11.23, 10.73], [0.91, 3.52, 11.64], [-4.55, 12.76, 13.2], [2.73, 4.54, 13.22], [-6.36, 11.37, 16.24], [0.91, 3.15, 16.26], [-4.55, 12.39, 17.82], [2.73, 4.68, 18.72], [0.91, 2.11, 19.69], [0.91, 4.68, 20.59], [-4.55, 13.93, 22.15], [-4.55, 10.85, 22.16], [0.91, 2.25, 25.18], [0.91, 4.31, 25.2], [-4.55, 13.56, 26.76], [-4.55, 11.01, 27.67], [0.91, 3.28, 28.64], [-6.35, 11.03, 29.52], [2.7, 4.74, 31.04], [-4.49, 11.96, 31.25], [0.91, 10.2, 7.29], [0.9, 7.12, 7.29], [2.73, 6.09, 8.86], [2.73, 8.66, 9.78], [0.91, 6.08, 10.73], [0.91, 8.66, 11.64], [2.73, 7.62, 13.2], [2.73, 9.68, 13.22], [0.91, 6.23, 16.24], [0.91, 8.29, 16.26], [2.73, 7.25, 17.82], [2.73, 9.82, 18.72], [0.91, 7.25, 19.69], [0.91, 9.82, 20.59], [2.73, 8.78, 22.15], [2.73, 5.7, 22.16], [0.91, 7.39, 25.18], [0.91, 9.46, 25.2], [2.73, 8.42, 26.76], [2.73, 5.86, 27.67], [0.91, 8.41, 28.64], [0.91, 5.85, 29.51], [2.78, 9.86, 31.04], [2.74, 6.81, 31.18], [0.91, 15.34, 7.29], [0.9, 12.26, 7.29], [2.73, 11.23, 8.86], [2.73, 13.8, 9.78], [0.91, 11.23, 10.73], [0.91, 13.8, 11.64], [2.73, 12.76, 13.2], [2.73, 14.82, 13.22], [0.91, 11.37, 16.24], [0.91, 13.43, 16.26], [2.73, 12.39, 17.82], [2.73, 14.97, 18.72], [0.91, 12.39, 19.69], [0.91, 14.97, 20.59], [2.73, 13.93, 22.15], [2.73, 10.85, 22.16], [0.91, 12.54, 25.18], [0.91, 14.6, 25.2], [2.73, 13.56, 26.76], [2.74, 11.01, 27.7], [0.91, 13.55, 28.65], [0.91, 10.95, 29.52], [2.78, 15.03, 30.99], [2.63, 11.91, 31.3], [-6.36, 10.2, 7.29], [0.9, 17.41, 7.29], [2.73, 16.38, 8.86], [-4.55, 8.66, 9.78], [0.91, 16.37, 10.73], [0.91, 18.94, 11.64], [-4.55, 7.62, 13.2], [-4.55, 9.68, 13.22], [0.91, 16.51, 16.24], [0.91, 18.58, 16.26], [-4.55, 7.25, 17.82], [-4.55, 9.82, 18.72], [0.91, 17.54, 19.69], [-6.36, 9.82, 20.59], [-4.55, 8.78, 22.15], [2.73, 15.99, 22.16], [0.91, 17.68, 25.18], [-6.36, 9.46, 25.2], [-4.55, 8.42, 26.76], [2.73, 16.15, 27.69], [0.91, 18.71, 28.65], [0.91, 16.13, 29.53], [-4.54, 9.9, 30.97], [-4.57, 6.8, 31.3], [4.55, 10.2, 7.29], [4.54, 7.12, 7.29], [-0.91, 16.38, 8.86], [-0.91, 18.95, 9.78], [-2.73, 16.37, 10.73], [4.55, 8.66, 11.64], [-0.91, 17.9, 13.2], [6.36, 9.68, 13.22], [-2.73, 16.51, 16.24], [4.55, 8.29, 16.26], [-0.91, 17.54, 17.82], [6.36, 9.82, 18.72], [4.55, 7.25, 19.69], [4.55, 9.82, 20.59], [-0.91, 19.07, 22.15], [-0.91, 15.99, 22.16], [4.55, 7.39, 25.18], [4.55, 9.46, 25.2], [-0.91, 18.7, 26.76], [-0.9, 16.11, 27.69], [4.55, 8.41, 28.65], [-2.74, 16.1, 29.52], [6.47, 10.06, 31.29], [-0.96, 17.23, 30.99], [-2.73, 5.06, 7.29], [4.54, 12.26, 7.29], [6.36, 11.23, 8.86], [-0.91, 3.52, 9.78], [4.54, 11.23, 10.73], [4.55, 13.8, 11.64], [-0.91, 2.47, 13.2], [-0.91, 4.54, 13.22], [4.55, 11.37, 16.24], [4.55, 13.43, 16.26], [-0.91, 2.11, 17.82], [-0.91, 4.68, 18.72], [4.55, 12.39, 19.69], [-2.73, 4.68, 20.59], [-0.91, 3.64, 22.15], [6.36, 10.85, 22.16], [4.55, 12.54, 25.18], [-2.73, 4.31, 25.2], [-0.91, 3.27, 26.76], [6.36, 10.97, 27.7], [4.54, 13.56, 28.65], [4.55, 10.99, 29.54], [-0.91, 4.88, 31.18], [-0.95, 1.83, 31.05], [0.52, 2.97, 42.96], [-2.31, 3.55, 43.11], [-2.31, 3.54, 40.17], [0.52, 2.97, 40.14], [0.53, 2.97, 37.21], [0.92, 5.83, 37.25], [-2.29, 3.56, 34.35], [0.53, 2.98, 34.35], [-3.52, 15.54, 42.96], [0.93, 5.83, 43.11], [0.92, 5.83, 40.17], [-3.52, 15.54, 40.14], [-3.52, 15.53, 37.23], [4.15, 8.11, 37.25], [0.92, 5.83, 34.35], [-3.51, 15.54, 34.41], [-0.29, 17.83, 42.96], [4.16, 8.12, 43.11], [4.16, 8.11, 40.17], [-0.29, 17.83, 40.14], [-0.28, 17.83, 37.23], [-7.16, 10.4, 37.25], [4.14, 8.1, 34.35], [-0.28, 17.84, 34.38], [-4.33, 9.83, 42.96], [-7.16, 10.4, 43.11], [-7.16, 10.4, 40.17], [-4.33, 9.83, 40.14], [-4.33, 9.83, 37.23], [-3.93, 12.68, 37.25], [-7.18, 10.39, 34.29], [-4.32, 9.81, 34.4], [-1.1, 12.12, 42.96], [-3.92, 12.69, 43.11], [-3.92, 12.69, 40.17], [-1.1, 12.12, 40.14], [-1.1, 12.12, 37.23], [-0.69, 14.98, 37.27], [-3.93, 12.67, 34.29], [-1.1, 12.14, 34.4], [2.14, 14.4, 42.96], [-0.69, 14.97, 43.11], [-0.69, 14.97, 40.17], [2.14, 14.4, 40.14], [2.13, 14.4, 37.23], [-4.73, 6.97, 37.27], [-0.69, 14.98, 34.31], [2.13, 14.4, 34.38], [-1.91, 6.4, 42.96], [-4.73, 6.97, 43.11], [-4.73, 6.97, 40.17], [-1.9, 6.4, 40.14], [-1.91, 6.41, 37.23], [-1.5, 9.27, 37.25], [-4.73, 6.97, 34.31], [-1.91, 6.42, 34.41], [1.33, 8.69, 42.96], [-1.5, 9.26, 43.11], [-1.5, 9.26, 40.17], [1.33, 8.69, 40.14], [1.32, 8.7, 37.21], [1.74, 11.55, 37.25], [-1.49, 9.28, 34.29], [1.32, 8.69, 34.35], [4.56, 10.97, 42.96], [1.73, 11.55, 43.11], [1.73, 11.54, 40.17], [4.56, 10.97, 40.14], [4.56, 10.97, 37.23], [-2.3, 3.55, 37.25], [1.76, 11.56, 34.28], [4.56, 10.98, 34.4]], "relaxed_positions_A": [[-2.73, 10.2, 7.29], [-2.73, 7.12, 7.29], [-0.91, 6.09, 8.86], [-0.91, 8.66, 9.78], [-2.73, 6.08, 10.73], [-2.73, 8.66, 11.64], [-0.91, 7.62, 13.2], [-0.91, 9.68, 13.22], [-2.73, 6.23, 16.24], [-2.73, 8.29, 16.26], [-0.91, 7.25, 17.82], [-0.91, 9.82, 18.72], [-2.73, 7.25, 19.69], [-2.73, 9.82, 20.59], [-0.91, 8.78, 22.15], [-0.91, 5.7, 22.16], [-2.73, 7.39, 25.18], [-2.73, 9.46, 25.2], [-0.91, 8.42, 26.76], [-0.91, 5.83, 27.66], [-2.73, 8.42, 28.64], [-2.72, 5.87, 29.52], [-0.95, 10.05, 31.26], [-0.91, 6.96, 31.02], [-2.73, 15.34, 7.29], [-2.73, 12.26, 7.29], [-0.91, 11.23, 8.86], [-0.91, 13.8, 9.78], [-2.73, 11.23, 10.73], [-2.73, 13.8, 11.64], [-0.91, 12.76, 13.2], [-0.91, 14.82, 13.22], [-2.73, 11.37, 16.24], [-2.73, 13.43, 16.26], [-0.91, 12.39, 17.82], [-0.91, 14.97, 18.72], [-2.73, 12.39, 19.69], [-2.73, 14.97, 20.59], [-0.91, 13.93, 22.15], [-0.91, 10.85, 22.16], [-2.73, 12.54, 25.18], [-2.73, 14.6, 25.2], [-0.91, 13.56, 26.76], [-0.9, 10.97, 27.65], [-2.73, 13.56, 28.64], [-2.73, 10.99, 29.5], [-0.88, 15.21, 31.29], [-0.92, 12.1, 30.96], [0.91, 5.06, 7.29], [0.9, 1.98, 7.29], [-4.55, 11.23, 8.86], [-4.55, 13.8, 9.78], [-6.37, 11.23, 10.73], [0.91, 3.52, 11.64], [-4.55, 12.76, 13.2], [2.73, 4.54, 13.22], [-6.36, 11.37, 16.24], [0.91, 3.15, 16.26], [-4.55, 12.39, 17.82], [2.73, 4.68, 18.72], [0.91, 2.11, 19.69], [0.91, 4.68, 20.59], [-4.55, 13.93, 22.15], [-4.55, 10.85, 22.16], [0.91, 2.25, 25.18], [0.91, 4.31, 25.2], [-4.55, 13.56, 26.76], [-4.55, 11.01, 27.65], [0.91, 3.28, 28.64], [-6.35, 11.02, 29.53], [2.72, 4.72, 31.02], [-4.51, 11.92, 31.26], [0.91, 10.2, 7.29], [0.9, 7.12, 7.29], [2.73, 6.09, 8.86], [2.73, 8.66, 9.78], [0.91, 6.08, 10.73], [0.91, 8.66, 11.64], [2.73, 7.62, 13.2], [2.73, 9.68, 13.22], [0.91, 6.23, 16.24], [0.91, 8.29, 16.26], [2.73, 7.25, 17.82], [2.73, 9.82, 18.72], [0.91, 7.25, 19.69], [0.91, 9.82, 20.59], [2.73, 8.78, 22.15], [2.73, 5.7, 22.16], [0.91, 7.39, 25.18], [0.91, 9.46, 25.2], [2.73, 8.42, 26.76], [2.73, 5.86, 27.66], [0.91, 8.41, 28.64], [0.91, 5.85, 29.52], [2.77, 9.84, 31.02], [2.74, 6.79, 31.2], [0.91, 15.34, 7.29], [0.9, 12.26, 7.29], [2.73, 11.23, 8.86], [2.73, 13.8, 9.78], [0.91, 11.23, 10.73], [0.91, 13.8, 11.64], [2.73, 12.76, 13.2], [2.73, 14.82, 13.22], [0.91, 11.37, 16.24], [0.91, 13.43, 16.26], [2.73, 12.39, 17.82], [2.73, 14.97, 18.72], [0.91, 12.39, 19.69], [0.91, 14.97, 20.59], [2.73, 13.93, 22.15], [2.73, 10.85, 22.16], [0.91, 12.54, 25.18], [0.91, 14.6, 25.2], [2.73, 13.56, 26.76], [2.73, 11.0, 27.68], [0.91, 13.55, 28.65], [0.9, 10.95, 29.53], [2.76, 15.01, 30.97], [2.64, 11.89, 31.3], [-6.36, 10.2, 7.29], [0.9, 17.41, 7.29], [2.73, 16.38, 8.86], [-4.55, 8.66, 9.78], [0.91, 16.37, 10.73], [0.91, 18.94, 11.64], [-4.55, 7.62, 13.2], [-4.55, 9.68, 13.22], [0.91, 16.51, 16.24], [0.91, 18.58, 16.26], [-4.55, 7.25, 17.82], [-4.55, 9.82, 18.72], [0.91, 17.54, 19.69], [-6.36, 9.82, 20.59], [-4.55, 8.78, 22.15], [2.73, 15.99, 22.16], [0.91, 17.68, 25.18], [-6.36, 9.46, 25.2], [-4.55, 8.42, 26.76], [2.72, 16.15, 27.67], [0.91, 18.71, 28.65], [0.91, 16.13, 29.53], [-4.54, 9.88, 30.96], [-4.57, 6.77, 31.29], [4.55, 10.2, 7.29], [4.54, 7.12, 7.29], [-0.91, 16.38, 8.86], [-0.91, 18.95, 9.78], [-2.73, 16.37, 10.73], [4.55, 8.66, 11.64], [-0.91, 17.9, 13.2], [6.36, 9.68, 13.22], [-2.73, 16.51, 16.24], [4.55, 8.29, 16.26], [-0.91, 17.54, 17.82], [6.36, 9.82, 18.72], [4.55, 7.25, 19.69], [4.55, 9.82, 20.59], [-0.91, 19.07, 22.15], [-0.91, 15.99, 22.16], [4.55, 7.39, 25.18], [4.55, 9.46, 25.2], [-0.91, 18.7, 26.76], [-0.91, 16.11, 27.67], [4.55, 8.42, 28.65], [-2.74, 16.11, 29.52], [6.46, 10.08, 31.29], [-0.95, 17.25, 30.97], [-2.73, 5.06, 7.29], [4.54, 12.26, 7.29], [6.36, 11.23, 8.86], [-0.91, 3.52, 9.78], [4.54, 11.23, 10.73], [4.55, 13.8, 11.64], [-0.91, 2.47, 13.2], [-0.91, 4.54, 13.22], [4.55, 11.37, 16.24], [4.55, 13.43, 16.26], [-0.91, 2.11, 17.82], [-0.91, 4.68, 18.72], [4.55, 12.39, 19.69], [-2.73, 4.68, 20.59], [-0.91, 3.64, 22.15], [6.36, 10.85, 22.16], [4.55, 12.54, 25.18], [-2.73, 4.31, 25.2], [-0.91, 3.27, 26.76], [6.36, 10.97, 27.68], [4.54, 13.56, 28.65], [4.55, 10.99, 29.54], [-0.91, 4.9, 31.2], [-0.95, 1.85, 31.02], [0.52, 2.98, 42.97], [-2.31, 3.55, 43.12], [-2.31, 3.55, 40.17], [0.52, 2.98, 40.14], [0.52, 2.97, 37.23], [0.92, 5.83, 37.27], [-2.29, 3.56, 34.39], [0.52, 2.98, 34.32], [-3.52, 15.55, 42.97], [0.92, 5.84, 43.12], [0.92, 5.83, 40.17], [-3.52, 15.55, 40.14], [-3.52, 15.54, 37.24], [4.15, 8.12, 37.26], [0.92, 5.83, 34.41], [-3.52, 15.54, 34.36], [-0.29, 17.84, 42.97], [4.16, 8.12, 43.12], [4.16, 8.12, 40.17], [-0.29, 17.83, 40.14], [-0.29, 17.83, 37.23], [-7.16, 10.4, 37.26], [4.14, 8.11, 34.39], [-0.29, 17.83, 34.33], [-4.33, 9.84, 42.97], [-7.16, 10.41, 43.12], [-7.16, 10.4, 40.17], [-4.33, 9.83, 40.14], [-4.33, 9.83, 37.23], [-3.93, 12.68, 37.26], [-7.18, 10.39, 34.36], [-4.33, 9.82, 34.34], [-1.1, 12.12, 42.97], [-3.93, 12.69, 43.12], [-3.93, 12.69, 40.17], [-1.1, 12.12, 40.14], [-1.1, 12.12, 37.23], [-0.69, 14.98, 37.27], [-3.94, 12.68, 34.35], [-1.1, 12.13, 34.34], [2.13, 14.41, 42.97], [-0.69, 14.98, 43.12], [-0.69, 14.98, 40.17], [2.13, 14.41, 40.14], [2.13, 14.41, 37.23], [-4.74, 6.98, 37.27], [-0.7, 14.97, 34.37], [2.14, 14.41, 34.33], [-1.91, 6.41, 42.97], [-4.73, 6.98, 43.12], [-4.73, 6.98, 40.17], [-1.91, 6.41, 40.14], [-1.91, 6.41, 37.24], [-1.5, 9.27, 37.26], [-4.73, 6.98, 34.37], [-1.91, 6.41, 34.36], [1.33, 8.69, 42.97], [-1.5, 9.26, 43.12], [-1.5, 9.26, 40.17], [1.33, 8.69, 40.14], [1.32, 8.7, 37.23], [1.73, 11.55, 37.26], [-1.49, 9.27, 34.35], [1.32, 8.69, 34.33], [4.56, 10.98, 42.97], [1.73, 11.55, 43.12], [1.73, 11.55, 40.17], [4.56, 10.98, 40.14], [4.56, 10.98, 37.23], [-2.31, 3.55, 37.26], [1.75, 11.57, 34.36], [4.56, 10.98, 34.36]], "largest_force_eV_per_A": 0.009}, "notes_on_the_results": {"warnings": ["The Fermi level has reached r²SCAN's own conduction band, whose carriers hold it back, so the barriers are less sure. The edges are read just behind the relaxed atoms."]}, "run_times": ["structure search with the learned potential PET-MAD and D3 (264 atoms): 363 s on 16 vCPUs (AMD EPYC).", "r²SCAN+rVV10 potentials and edges of a bulk crystal in our DFT code (8 atoms): 8 s on 16 vCPUs (AMD EPYC).", "HSE06 band edges of a bulk crystal in our DFT code (8 atoms): 9 s on 16 vCPUs (AMD EPYC).", "r²SCAN+rVV10 relaxation of a slab in our DFT code, 3 runs (72 to 264 atoms): 24 to 1,062 s each on 16 vCPUs (AMD EPYC).", "r²SCAN+rVV10 single point of a slab in our DFT code, 3 runs (72 to 264 atoms): 18 to 479 s each on 16 vCPUs (AMD EPYC)."]}